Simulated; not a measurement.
{"material": "P-3m1 SnSe₂(0001) on C2/c LuNbO₄(010)", "family": "junctions of semiconductors and insulators", "design": {"substrate": "LuNbO4", "film": "SnSe2", "fit": 1}, "method": "One abrupt interface between two stoichiometric slabs in vacuum, at 0 K, with the film strained to the substrate. Indices are on the axes of each space group's standard setting. Each crystal was relaxed beforehand in r²SCAN+rVV10 in VASP. The learned potential PET-MAD ranked its faces and endings, and with D3 chose the arrangement, and but for magnetic metals and some other magnets set the film's thinning and inner displacements and each slab's far face, which DFT holds as they are. r²SCAN+rVV10 in our DFT code (PAW, 480 eV, dipole correction) relaxed up to 6 Å on each side of the interface, and the same atoms of each slab alone, for up to three pairs of endings. The values are those of the pair with the highest work of separation less the cost of its two cuts, which is the potential's less what the bare slabs gain in DFT. Band edges are those of the unstrained bulk crystals in HSE06, plus any spin–orbit shift from r²SCAN in VASP, lined up by the atoms' potentials in each slab's middle, and followed to the interface along any field there.", "check_against_measurements": {"summary": "The valence offsets were compared with published measurements on 103 pairs, whatever face was measured, and the conduction offsets on 40, many of them derived from measured gaps. They were 0.91 and 0.93 eV off (root mean square). Half of the valence offsets were within 0.38 eV, but 19 missed by over 1 eV, and the worst by 3.9 eV. Sorted afterwards, those with a face that is said to be made neutral by a partly filled plane, or with a warning of a field, did no better than predicting no change, and those with a gap of over 6 eV were about 1.2 eV off. The work and the dipole are unchecked. About a fifth of the library was added after this comparison: most of its magnets, ordered alloys and semimetals, every crystal of over 24 atoms, and those with Pr, Nd or a noble gas.", "properties": {"valence offset": {"bar": "missed, with a mean error in a change of 0.92 eV, against a bar of 0.35 and 1.76 for predicting no change", "least_change_taken_as_resolved": "0.95 eV"}, "conduction offset": {"bar": "missed, with a mean error in a change of 0.70 eV, against a bar of 0.35 and 1.42 for predicting no change", "least_change_taken_as_resolved": "0.95 eV"}}}, "known_limit": "Where our DFT code holds a lanthanide's 4f shell in the core, it uses pslibrary's PAW files with an added f projector. That projector was set by agreement with VASP, so a repeat in VASP isn't wholly independent.", "warnings": ["The 4f electrons of Lu are held in the core, as for a trivalent atom, by pslibrary's PAW files with an added f projector that was set by agreement with VASP.", "Nothing tests how far the two crystals would react in time, or whether this interface could be grown. Other faces, endings or oxygen contents can give very different values."], "substrate": {"formula": "LuNbO4", "space_group": "C2/c", "lattice_lengths_A": [6.954, 10.71, 5.019], "face": "(010)", "cells_in_the_ending": 1, "outer_planes_before_relaxing": "O₂, LuNb at 1.0 Å, O₂ at 1.9 Å, O₂ at 2.6 Å", "on_the_relaxed_bare_face": "each element's outermost atom lies at a depth of 0.0 Å for O, 1.0 Å for Lu and 1.0 Å for Nb", "hse06_gap_eV": 5.2, "r2scan_rvv10_gap_without_spin_orbit_coupling_eV": 4.1, "spin_orbit_coupling_included": true, "bare_ionisation_energy_eV": 8.66, "bare_electron_affinity_eV": 3.46}, "film": {"formula": "SnSe2", "space_group": "P-3m1", "lattice_lengths_A": [3.835, 3.835, 6.22], "face": "(0001)", "cells_in_the_ending": 1, "outer_planes_before_relaxing": "Se, Sn at 1.6 Å", "on_the_relaxed_bare_face": "each element's outermost atom lies at a depth of 0.0 Å for Se and 1.6 Å for Sn", "note": "The lattice lengths are the unstrained crystal's, and the bare levels the strained film's.", "hse06_gap_eV": 1.27, "r2scan_rvv10_gap_without_spin_orbit_coupling_eV": 0.89, "spin_orbit_coupling_included": true, "bare_ionisation_energy_eV": 6.47, "bare_electron_affinity_eV": 5.2}, "fit": "4 cells of SnSe₂(0001) on 2 of LuNbO₄(010), with [1-100] along [100], in 51.7 Å² and 144 atoms; the film is strained by +5.0% and −3.3% in the plane and −0.4% along its normal", "values": {"valence_offset_eV": 1.93, "conduction_offset_eV": -2.0, "work_of_separation_J_per_m2": 0.32, "shortest_distance_across_A": 3.13, "interface_dipole_eV": -0.26, "alignment": "straddling (type I), with the lower conduction edge in SnSe₂ and the higher valence edge in SnSe₂"}, "standard_errors": {}, "definitions": {"valence_offset_eV": "The film's valence edge less the substrate's.", "conduction_offset_eV": "The film's conduction edge less the substrate's.", "work_of_separation_J_per_m2": "The energy to part the interface into two relaxed slabs, with the film still strained.", "shortest_distance_across_A": "The shortest distance between an atom of the substrate and one of the film.", "interface_dipole_eV": "How far joining raises the film's levels against the substrate's, from where a common vacuum level puts them."}, "search": ["the learned potential PET-MAD, with D3's dispersion, relaxed 32 placings, and has a work of separation of 0.32 J/m² for this one", "LuNbO₄ ends, before relaxing and in one cell of its face, in O₂, LuNb at 1.0 Å, O₂ at 1.9 Å, O₂ at 2.6 Å", "SnSe₂ ends, before relaxing and in one cell of its face, in Se, Sn at 1.6 Å"], "other_endings": [], "bonding": "shortest distance across 3.13 Å (Se–O, the film's atom first); contacts within 1.17 times their covalent radii and 0.7 Å of both atoms' shortest: none", "structure": {"cell_A": [[-4.673, 5.151, 0.0], [-5.365, -5.151, 0.0], [0.0, 0.0, 60.48]], "symbols": "O O Lu Nb O O O O Nb Lu O O O O Lu Nb O O O O Nb Lu O O O O Lu Nb O O O O Nb Lu O O O O Lu Nb O O O O Nb Lu O O O O Lu Nb O O O O Nb Lu O O O O Lu Nb O O O O Nb Lu O O O O Lu Nb O O O O Nb Lu O O O O Lu Nb O O O O Nb Lu O O Se Sn Se Se Sn Se Se Sn Se Se Sn Se Se Sn Se Se Sn Se Se Sn Se Se Sn Se Se Sn Se Se Sn Se Se Sn Se Se Sn Se Se Sn Se Se Sn Se Se Sn Se Se Sn Se", "substrate_atoms": 96, "positions_from_the_learned_potential_A": [[-4.89, 4.06, 7.84], [-2.29, 1.11, 7.83], [-3.59, 2.58, 8.83], [-1.26, 0.01, 8.86], [-7.49, -1.24, 9.7], [-5.4, -3.9, 9.71], [-2.59, 1.31, 10.51], [-4.59, 3.85, 10.51], [-3.76, 0.0, 11.28], [-6.45, -2.57, 11.52], [-5.32, -4.29, 12.4], [-7.57, -0.86, 12.4], [-2.38, 1.71, 13.24], [-5.15, -1.71, 13.24], [-1.25, 0.0, 14.15], [-3.59, 2.58, 14.35], [-4.74, 1.28, 15.18], [-7.81, -1.28, 15.18], [-5.3, -1.28, 15.87], [-2.23, 1.28, 15.87], [-6.45, -2.58, 16.7], [-3.76, -0.0, 16.9], [-7.66, -1.71, 17.81], [-4.89, 1.71, 17.81], [-4.72, 4.28, 18.6], [-2.47, 0.87, 18.6], [-3.59, 2.58, 19.51], [-1.25, -0.0, 19.7], [-7.42, -1.29, 20.54], [-5.47, -3.86, 20.54], [-2.62, 1.29, 21.22], [-4.57, 3.86, 21.22], [-3.76, -0.0, 22.06], [-6.45, -2.58, 22.26], [-5.32, -4.28, 23.17], [-7.57, -0.87, 23.17], [-2.38, 1.71, 24.01], [-5.14, -1.71, 23.99], [-6.27, -0.0, 24.89], [-3.59, 2.58, 25.12], [-4.78, 1.29, 25.9], [-7.77, -1.29, 25.9], [-5.22, -1.31, 26.67], [-2.32, 1.31, 26.7], [-6.45, -2.57, 27.49], [-3.78, -0.01, 27.62], [-7.47, -1.48, 28.54], [-5.08, 1.49, 28.54], [-5.23, -1.09, 7.84], [-7.31, 1.11, 7.83], [-3.94, -2.57, 8.83], [-6.28, 0.01, 8.86], [-2.48, -1.24, 9.7], [-5.05, 1.25, 9.71], [-7.61, 1.31, 10.51], [-4.93, -1.31, 10.51], [-8.78, 0.0, 11.28], [-6.1, 2.58, 11.52], [-4.97, 0.86, 12.4], [-2.56, -0.86, 12.4], [-7.4, 1.71, 13.24], [-4.8, 3.44, 13.24], [-6.27, 0.0, 14.15], [-3.94, -2.58, 14.35], [-5.08, -3.87, 15.18], [-2.79, -1.28, 15.18], [-4.95, 3.87, 15.87], [-7.25, 1.28, 15.87], [-6.1, 2.58, 16.7], [-8.78, 0.0, 16.9], [-2.64, -1.71, 17.81], [-5.24, -3.44, 17.81], [-5.06, -0.87, 18.6], [-7.48, 0.87, 18.6], [-3.94, -2.58, 19.51], [-6.27, 0.0, 19.7], [-2.4, -1.29, 20.54], [-5.13, 1.29, 20.54], [-7.64, 1.29, 21.22], [-4.91, -1.29, 21.22], [-8.78, -0.0, 22.06], [-6.1, 2.58, 22.26], [-4.98, 0.87, 23.17], [-2.55, -0.87, 23.17], [-7.4, 1.71, 24.0], [-4.8, 3.44, 24.0], [-1.25, -0.0, 24.89], [-3.94, -2.57, 25.11], [-5.12, -3.86, 25.9], [-2.75, -1.29, 25.9], [-4.86, 3.84, 26.69], [-7.33, 1.31, 26.68], [-6.1, 2.58, 27.49], [-8.78, 0.02, 27.62], [-2.47, -1.5, 28.54], [-5.41, -3.64, 28.54], [-6.01, 0.95, 52.65], [-3.89, 1.4, 51.09], [-5.46, 3.12, 49.52], [-6.01, 0.98, 46.51], [-3.9, 1.42, 44.95], [-5.46, 3.15, 43.38], [-6.01, 0.98, 40.32], [-3.9, 1.42, 38.75], [-5.46, 3.15, 37.18], [-5.99, 0.99, 34.14], [-3.83, 1.43, 32.68], [-5.33, 3.2, 31.12], [-3.32, 3.53, 52.65], [-6.58, -1.18, 51.09], [-8.14, 0.55, 49.52], [-3.33, 3.56, 46.51], [-6.58, -1.15, 44.95], [-8.14, 0.57, 43.38], [-3.33, 3.56, 40.32], [-6.58, -1.15, 38.75], [-8.14, 0.57, 37.18], [-8.61, -1.55, 34.2], [-6.54, -1.15, 32.57], [-8.06, 0.59, 31.03], [-5.01, -2.91, 52.65], [-2.9, -2.47, 51.09], [-4.47, -0.74, 49.52], [-5.01, -2.88, 46.51], [-2.9, -2.44, 44.95], [-4.47, -0.72, 43.38], [-5.01, -2.88, 40.32], [-2.9, -2.44, 38.75], [-4.47, -0.72, 37.18], [-4.95, -2.84, 34.14], [-2.83, -2.4, 32.58], [-4.41, -0.71, 31.03], [-2.33, -0.33, 52.65], [-0.22, 0.11, 51.09], [-1.78, 1.83, 49.52], [-2.33, -0.31, 46.51], [-0.22, 0.14, 44.95], [-1.78, 1.86, 43.38], [-2.33, -0.31, 40.32], [-0.22, 0.14, 38.75], [-1.78, 1.86, 37.18], [-2.31, -0.31, 34.21], [-0.15, 0.15, 32.67], [-1.76, 1.8, 31.11]], "relaxed_positions_A": [[-4.89, 4.06, 7.84], [-2.29, 1.11, 7.83], [-3.59, 2.58, 8.83], [-1.26, 0.01, 8.86], [-7.49, -1.24, 9.7], [-5.4, -3.9, 9.71], [-2.59, 1.31, 10.51], [-4.59, 3.85, 10.51], [-3.76, 0.0, 11.28], [-6.45, -2.57, 11.52], [-5.32, -4.29, 12.4], [-7.57, -0.86, 12.4], [-2.38, 1.71, 13.24], [-5.15, -1.71, 13.24], [-1.25, 0.0, 14.15], [-3.59, 2.58, 14.35], [-4.74, 1.28, 15.18], [-7.81, -1.28, 15.18], [-5.3, -1.28, 15.87], [-2.23, 1.28, 15.87], [-6.45, -2.58, 16.7], [-3.76, 0.0, 16.9], [-7.66, -1.71, 17.81], [-4.89, 1.71, 17.81], [-4.72, 4.28, 18.6], [-2.47, 0.87, 18.6], [-3.59, 2.58, 19.51], [-1.25, 0.0, 19.7], [-7.42, -1.29, 20.54], [-5.47, -3.86, 20.54], [-2.62, 1.29, 21.22], [-4.57, 3.86, 21.22], [-3.76, 0.0, 22.06], [-6.45, -2.58, 22.26], [-5.32, -4.28, 23.17], [-7.57, -0.87, 23.17], [-2.37, 1.7, 23.97], [-5.16, -1.7, 23.97], [-6.27, -0.0, 24.87], [-3.59, 2.57, 25.07], [-4.76, 1.27, 25.86], [-7.79, -1.28, 25.86], [-5.23, -1.3, 26.64], [-2.3, 1.3, 26.65], [-6.45, -2.57, 27.46], [-3.77, -0.01, 27.53], [-7.49, -1.49, 28.5], [-5.05, 1.48, 28.49], [-5.23, -1.09, 7.84], [-7.31, 1.11, 7.83], [-3.94, -2.57, 8.83], [-6.28, 0.01, 8.86], [-2.48, -1.24, 9.7], [-5.05, 1.25, 9.71], [-7.61, 1.31, 10.51], [-4.93, -1.31, 10.51], [-8.78, 0.0, 11.28], [-6.1, 2.58, 11.52], [-4.97, 0.86, 12.4], [-2.56, -0.86, 12.4], [-7.4, 1.71, 13.24], [-4.8, 3.44, 13.24], [-6.27, 0.0, 14.15], [-3.94, -2.58, 14.35], [-5.08, -3.87, 15.18], [-2.79, -1.28, 15.18], [-4.95, 3.87, 15.87], [-7.25, 1.28, 15.87], [-6.1, 2.58, 16.7], [-8.78, 0.0, 16.9], [-2.64, -1.71, 17.81], [-5.24, -3.44, 17.81], [-5.06, -0.87, 18.6], [-7.48, 0.87, 18.6], [-3.94, -2.58, 19.51], [-6.27, 0.0, 19.7], [-2.4, -1.29, 20.54], [-5.13, 1.29, 20.54], [-7.64, 1.29, 21.22], [-4.91, -1.29, 21.22], [-8.78, 0.0, 22.06], [-6.1, 2.58, 22.26], [-4.98, 0.87, 23.17], [-2.55, -0.87, 23.17], [-7.39, 1.7, 23.97], [-4.81, 3.45, 23.97], [-1.25, -0.0, 24.87], [-3.94, -2.58, 25.06], [-5.1, -3.88, 25.86], [-2.77, -1.28, 25.86], [-4.88, 3.85, 26.65], [-7.32, 1.3, 26.64], [-6.1, 2.57, 27.46], [-8.78, 0.01, 27.53], [-2.48, -1.5, 28.49], [-5.4, -3.65, 28.49], [-5.97, 0.97, 52.68], [-3.85, 1.42, 51.12], [-5.42, 3.14, 49.55], [-5.97, 1.0, 46.55], [-3.86, 1.44, 44.98], [-5.42, 3.17, 43.41], [-5.97, 1.0, 40.35], [-3.86, 1.44, 38.78], [-5.42, 3.17, 37.21], [-6.0, 1.0, 34.16], [-3.84, 1.44, 32.67], [-5.33, 3.19, 31.1], [-3.28, 3.55, 52.68], [-6.54, -1.16, 51.12], [-8.1, 0.57, 49.55], [-3.28, 3.58, 46.55], [-6.54, -1.13, 44.98], [-8.1, 0.59, 43.41], [-3.28, 3.58, 40.35], [-6.54, -1.13, 38.78], [-8.1, 0.59, 37.21], [-8.61, -1.54, 34.21], [-6.54, -1.14, 32.56], [-8.08, 0.58, 31.02], [-4.97, -2.89, 52.68], [-2.86, -2.45, 51.12], [-4.43, -0.72, 49.55], [-4.97, -2.86, 46.55], [-2.86, -2.42, 44.98], [-4.42, -0.7, 43.41], [-4.97, -2.86, 40.35], [-2.86, -2.42, 38.78], [-4.42, -0.7, 37.21], [-4.96, -2.83, 34.15], [-2.84, -2.41, 32.57], [-4.4, -0.7, 31.02], [-2.29, -0.31, 52.68], [-0.18, 0.13, 51.12], [-1.74, 1.86, 49.55], [-2.29, -0.29, 46.55], [-0.18, 0.16, 44.98], [-1.74, 1.88, 43.41], [-2.29, -0.29, 40.35], [-0.18, 0.16, 38.78], [-1.74, 1.88, 37.21], [-2.32, -0.31, 34.21], [-0.17, 0.15, 32.66], [-1.76, 1.8, 31.09]], "largest_force_eV_per_A": 0.041}, "run_times": ["structure search with the learned potential PET-MAD and D3 (144 atoms): 301 s on 16 vCPUs (AMD EPYC).", "r²SCAN+rVV10 potentials and edges of a bulk crystal in our DFT code (12 atoms): 8 s on 16 vCPUs (AMD EPYC).", "HSE06 band edges of a bulk crystal in our DFT code (12 atoms): 42 s on 16 vCPUs (AMD EPYC).", "r²SCAN+rVV10 potentials and edges of a bulk crystal in our DFT code (3 atoms): 5 s on 16 vCPUs (Intel Xeon).", "HSE06 band edges of a bulk crystal in our DFT code (3 atoms): 6 s on 16 vCPUs (AMD EPYC).", "r²SCAN+rVV10 relaxation of a slab in our DFT code, 2 runs (96 to 144 atoms): 195 to 1,596 s each on 16 vCPUs (Intel Xeon).", "r²SCAN+rVV10 single point of a slab in our DFT code, 2 runs (96 to 144 atoms): 234 to 1,070 s each on 16 vCPUs (AMD EPYC, Intel Xeon).", "r²SCAN+rVV10 relaxation of a slab in our DFT code (48 atoms): 43 s on 16 vCPUs (Intel Xeon).", "r²SCAN+rVV10 single point of a slab in our DFT code (48 atoms): 78 s on 16 vCPUs (Intel Xeon)."]}